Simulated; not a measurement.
{"formula": "Ta4Ni3S16", "space_group": "C2/m", "property": "Bader charges", "method": {"name": "r²SCAN+rVV10, with Bader's analysis of the density", "program": "our DFT code", "known_error": "In our tests on over 100 crystals, our DFT code's and VASP's mean charges of an element differed by 0.01 e in the median, and by about 0.3 e at most, in perchlorates, where our DFT code's match a calculation with all the electrons."}, "notes": ["Sites are numbered by element in the order of the structure's list, and are given only where an element's atoms differ by 0.05 e or more.", "A Bader charge is not an oxidation state: in a salt it's usually smaller, and in an alloy it also counts how the atoms share the space.", "Our own script averages the atoms' charges, and gives any maximum of the density on a bond between two like atoms of a non-metal or metalloid to those atoms.", "Electrons between the atoms, as in an electride, count as an atom's unless the density has a maximum there.", "The values leave out spin–orbit coupling."], "caution": "The crystal's structure or ground state is in some doubt; see the notes after the results.", "values": {"mean_charges_e": {"Ni": 0.68, "Ta": 2.12, "S": -0.66}, "charges_of_unlike_sites_e": {"Ni1": 0.73, "Ni2": 0.65, "S1": -0.62, "S2": -0.81, "S3": -0.69, "S4": -0.64, "S5": -0.66, "S6": -0.95, "S7": -0.38, "S8": -0.51}, "mean_basin_volumes_Å3": {"Ni": 9.3, "Ta": 11.4, "S": 22.3}}, "structure": {"cell": {"a": 19.066, "b": 3.355, "c": 15.29, "beta": 118.48}, "sites": [["Ni", "2a", 0, 0, 0], ["Ni", "4i", 0.1631, 0, 0.7079], ["Ta", "4i", 0.2822, 0, 0.4136], ["Ta", "4i", 0.4196, 0, 0.1448], ["S", "4i", 0.0151, 0, 0.2619], ["S", "4i", 0.1129, 0, 0.5363], ["S", "4i", 0.1157, 0, 0.9907], ["S", "4i", 0.1831, 0, 0.8678], ["S", "4i", 0.2403, 0, 0.2451], ["S", "4i", 0.3163, 0, 0.6019], ["S", "4i", 0.4256, 0, 0.3131], ["S", "4i", 0.4592, 0, 0.8876]], "relaxed_in": "r²SCAN+rVV10", "starting_structure": "a guess, made by putting other elements into a known structure and scaling its cell"}, "ground_state": {"method": "r²SCAN+rVV10", "program": "our DFT code", "energy_above_hull_meV_per_atom": 61, "magnetic_order": "none"}, "notes_on_the_results": {"notes": ["The remaining notes are on the crystal's structure and ground state.", "The ground state's bands, in r²SCAN+rVV10, touch or overlap only slightly, and that functional can close a real gap."]}, "run_times": {"this_property": ["Our DFT code, r²SCAN+rVV10 single point with Bader charges (23 atoms, 225 k-points): 36 s on 16 vCPUs (AMD EPYC)."]}}